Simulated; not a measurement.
{"formula": "Ce2PaO6", "space_group": "P-3m1", "property": "Bader charges", "method": {"name": "r²SCAN, with Bader's analysis of the density", "program": "our DFT code", "known_error": "In our tests on over 100 crystals, our DFT code's and VASP's mean charges of an element differed by 0.01 e in the median, and by about 0.3 e at most, in perchlorates, where our DFT code's match a calculation with all the electrons."}, "notes": ["A Bader charge is not an oxidation state: in a salt it's usually smaller, and in an alloy it also counts how the atoms share the space.", "Our own script averages the atoms' charges, and gives any maximum of the density on a bond between two like atoms of a non-metal or metalloid to those atoms.", "Electrons between the atoms, as in an electride, count as an atom's unless the density has a maximum there.", "The values leave out spin–orbit coupling.", "The remaining notes are on the crystal's structure and ground state.", "Few compounds of Pa have been made, so a missing competing phase is likelier than usual.", "r²SCAN leaves the 4f electron of trivalent Ce at the Fermi level, which can make an insulator a metal. A partly filled 4f shell has several states in r²SCAN, and a calculation can end in one that is up to 0.1 eV per atom above the lowest.", "Without a U, r²SCAN can turn an insulating oxide or halide with moments into a metal.", "r²SCAN can give a metal moments that are too large, or that the real one lacks, and can choose the wrong order."], "caution": "The crystal's structure or ground state is in some doubt; see the notes after the results.", "structure": {"cell": {"a": 3.883, "c": 9.441}, "sites": [["Ce", "2d", "1/3", "2/3", 0.336], ["Pa", "1a", 0, 0, 0], ["O", "2c", 0, 0, 0.2302], ["O", "2d", "1/3", "2/3", 0.0682], ["O", "2d", "1/3", "2/3", 0.5865]], "relaxed_in": "r²SCAN", "starting_structure": "a guess, made by putting other elements into another crystal's structure, and relaxing or resizing it with learned potentials"}, "values": {"mean_charges_e": {"Ce": 2.31, "Pa": 2.98, "O": -1.27}, "mean_basin_volumes_Å3": {"Ce": 15.9, "Pa": 14.9, "O": 12.8}}, "ground_state": {"method": "r²SCAN", "program": "our DFT code", "energy_above_hull_meV_per_atom": 0, "magnetic_order": "ferromagnetic", "kind_of_order_is_decided_in_this_method": false}, "notes_on_the_results": {"notes": ["The remaining notes are on the crystal's structure and ground state.", "The magnetic order is undecided, since the lowest states are too close to rank with confidence."]}, "run_times": {"this_property": ["Our DFT code, r²SCAN single point with Bader charges (9 atoms, 1,152 k-points, spin-polarised): 44 s on 16 vCPUs (Intel Xeon)."]}}